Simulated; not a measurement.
{"formula": "Rb6InP3", "space_group": "P1", "property": "Bader charges", "method": {"name": "r²SCAN+rVV10, with Bader's analysis of the density", "program": "our DFT code", "known_error": "In our tests on over 100 crystals, our DFT code's and VASP's mean charges of an element differed by 0.01 e in the median, and by about 0.3 e at most, in perchlorates, where our DFT code's match a calculation with all the electrons."}, "notes": ["A Bader charge is not an oxidation state: in a salt it's usually smaller, and in an alloy it also counts how the atoms share the space.", "Our own script averages the atoms' charges, and gives any maximum of the density on a bond between two like atoms of a non-metal or metalloid to those atoms."], "caution": "The crystal's structure or ground state is in some doubt; see the notes after the results.", "values": {"mean_charges_e": {"Rb": 0.72, "In": 0.53, "P": -1.61}, "mean_basin_volumes_Å3": {"Rb": 31.0, "In": 29.4, "P": 46.9}}, "structure": {"cell": {"a": 9.185, "b": 9.174, "c": 10.258, "alpha": 73.08, "beta": 81.73, "gamma": 60.11}, "sites": [["Rb", "1a", 0, 0, 0], ["Rb", "1a", 0.0067, 0.2088, 0.2769], ["Rb", "1a", 0.2476, 0.6132, 0.2791], ["Rb", "1a", 0.2873, 0.3713, 0.0117], ["Rb", "1a", 0.3072, 0.1244, 0.7317], ["Rb", "1a", 0.3743, 0.83, 0.4753], ["Rb", "1a", 0.4122, 0.6839, 0.8311], ["Rb", "1a", 0.6195, 0.2735, 0.5053], ["Rb", "1a", 0.6517, 0.9869, 0.273], ["Rb", "1a", 0.6734, 1.0103, 0.8848], ["Rb", "1a", 0.8965, 0.4756, 0.8638], ["Rb", "1a", 0.9328, 0.5002, 0.4964], ["In", "1a", 0.6325, 0.6505, 0.1352], ["In", "1a", 0.9788, 0.8179, 0.6335], ["P", "1a", 0.0062, 0.0733, 0.6483], ["P", "1a", 0.2402, 0.5285, 0.6434], ["P", "1a", 0.3618, 0.9396, 0.1096], ["P", "1a", 0.6287, 0.3777, 0.1259], ["P", "1a", 0.6861, 0.8498, 0.6221], ["P", "1a", 0.9134, 0.6399, 0.1398]], "relaxed_in": "r²SCAN+rVV10", "starting_structure": "a guess, made by putting other elements into another crystal's structure, and relaxing or resizing it with learned potentials"}, "ground_state": {"method": "r²SCAN+rVV10", "program": "our DFT code", "energy_above_hull_meV_per_atom": 0, "magnetic_order": "none"}, "notes_on_the_results": {"notes": ["The remaining notes are on the crystal's structure and ground state.", "At its size, the gap in r²SCAN+rVV10 is typically 20 to 40% too narrow, by our tests, and can be under half the real one."]}, "run_times": {"this_property": ["Our DFT code, r²SCAN+rVV10 single point with Bader charges (20 atoms, 60 k-points): 39 s on 16 vCPUs (AMD EPYC)."]}}